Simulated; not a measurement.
{"material": "Cc Cu₂GeS₃(010) on Pn-3m SiC₂N₄(110)", "family": "junctions of semiconductors and insulators", "design": {"substrate": "SiC2N4", "film": "Cu2GeS3", "fit": 1}, "method": "One abrupt interface between two stoichiometric slabs in vacuum, at 0 K, with the film strained to the substrate. Indices are on the axes of each space group's standard setting. Each crystal was relaxed beforehand in r²SCAN+rVV10 in VASP. The learned potential PET-MAD ranked its faces and endings, and with D3 chose the arrangement, and but for magnetic metals and some other magnets set the film's thinning and inner displacements and each slab's far face, which DFT holds as they are. r²SCAN+rVV10 in our DFT code (PAW, 480 eV, dipole correction) relaxed up to 6 Å on each side of the interface, and the same atoms of each slab alone, for up to three pairs of endings. The values are those of the pair with the highest work of separation less the cost of its two cuts, which is the potential's less what the bare slabs gain in DFT. Band edges are those of the unstrained bulk crystals in HSE06, plus any spin–orbit shift from r²SCAN in VASP, lined up by the atoms' potentials in each slab's middle, and followed to the interface along any field there.", "check_against_measurements": {"summary": "The valence offsets were compared with published measurements on 103 pairs, whatever face was measured, and the conduction offsets on 40, many of them derived from measured gaps. They were 0.91 and 0.93 eV off (root mean square). Half of the valence offsets were within 0.38 eV, but 19 missed by over 1 eV, and the worst by 3.9 eV. Sorted afterwards, those with a face that is said to be made neutral by a partly filled plane, or with a warning of a field, did no better than predicting no change, and those with a gap of over 6 eV were about 1.2 eV off. The work and the dipole are unchecked. About a fifth of the library was added after this comparison: most of its magnets, ordered alloys and semimetals, every crystal of over 24 atoms, and those with Pr, Nd or a noble gas.", "properties": {"valence offset": {"bar": "missed, with a mean error in a change of 0.92 eV, against a bar of 0.35 and 1.76 for predicting no change", "least_change_taken_as_resolved": "0.95 eV"}, "conduction offset": {"bar": "missed, with a mean error in a change of 0.70 eV, against a bar of 0.35 and 1.42 for predicting no change", "least_change_taken_as_resolved": "0.95 eV"}}}, "known_limit": "Our DFT code often warns that a k-mesh, which is shifted off Γ, lacks the crystal's symmetry. For 107 bulk crystals with that warning, the HSE06 gaps were within 0.1 eV of VASP's. Its effect on the slabs is untested.", "warnings": ["Nothing tests how far the two crystals would react in time, or whether this interface could be grown. Other faces, endings or oxygen contents can give very different values."], "caution": "Some of these results are doubtful; see the notes after them.", "substrate": {"formula": "SiC2N4", "space_group": "Pn-3m", "lattice_lengths_A": [6.639, 6.639, 6.639], "face": "(110)", "cells_in_the_ending": 1, "outer_planes_before_relaxing": "N, C at 1.0 Å, N at 2.0 Å (the cut goes through a plane of N₂, and leaves it partly filled, with N)", "on_the_relaxed_bare_face": "each element's outermost atom lies at a depth of 0.0 Å for N, 0.7 Å for C and 2.2 Å for Si", "hse06_gap_eV": 5.56, "r2scan_rvv10_gap_without_spin_orbit_coupling_eV": 4.79, "spin_orbit_coupling_included": false, "bare_ionisation_energy_eV": 8.56, "bare_electron_affinity_eV": 3.0}, "film": {"formula": "Cu2GeS3", "space_group": "Cc", "lattice_lengths_A": [6.401, 11.17, 6.419], "face": "(010)", "cells_in_the_ending": 1, "outer_planes_before_relaxing": "CuGeS₂, Cu₂S₂ at 1.9 Å", "on_the_relaxed_bare_face": "each element's outermost atom lies at a depth of 0.0 Å for S, 0.6 Å for Cu and 0.7 Å for Ge", "note": "The lattice lengths are the unstrained crystal's, and the bare levels the strained film's.", "hse06_gap_eV": 1.23, "r2scan_rvv10_gap_without_spin_orbit_coupling_eV": 0.46, "spin_orbit_coupling_included": true, "bare_ionisation_energy_eV": 5.74, "bare_electron_affinity_eV": 4.51}, "fit": "3 cells of Cu₂GeS₃(010) on 2 of SiC₂N₄(110), with [100] along [001], in 124.7 Å² and 256 atoms; the film is strained by +3.9% and +3.0% in the plane and −2.4% along its normal", "values": {"valence_offset_eV": 1.74, "conduction_offset_eV": -2.6, "work_of_separation_J_per_m2": 0.69, "shortest_distance_across_A": 1.87, "interface_dipole_eV": -1.08, "alignment": "straddling (type I), with the lower conduction edge in Cu₂GeS₃ and the higher valence edge in Cu₂GeS₃"}, "standard_errors": {"valence_offset_eV": 0.12, "conduction_offset_eV": 0.12, "interface_dipole_eV": 0.12}, "definitions": {"valence_offset_eV": "The film's valence edge less the substrate's.", "conduction_offset_eV": "The film's conduction edge less the substrate's.", "work_of_separation_J_per_m2": "The energy to part the interface into two relaxed slabs, with the film still strained.", "shortest_distance_across_A": "The shortest distance between an atom of the substrate and one of the film.", "interface_dipole_eV": "How far joining raises the film's levels against the substrate's, from where a common vacuum level puts them.", "standard_errors": "Rough allowances for tied endings, a field in a slab, charge in r²SCAN's bands or a semimetal's gap on the k-mesh. They aren't statistical, and leave out the method's own error."}, "search": ["the learned potential PET-MAD, with D3's dispersion, relaxed 32 placings, and has a work of separation of 0.68 J/m² for this one", "SiC₂N₄ ends, before relaxing and in one cell of its face, in N, C at 1.0 Å, N at 2.0 Å (the cut goes through a plane of N₂, and leaves it partly filled, with N)", "Cu₂GeS₃ ends, before relaxing and in one cell of its face, in CuGeS₂, Cu₂S₂ at 1.9 Å"], "other_endings": [], "bonding": "shortest distance across 1.87 Å (Ge–N, the film's atom first); contacts within 1.17 times their covalent radii and 0.7 Å of both atoms' shortest: Ge–N 1.6 per nm² at 1.87–1.89 Å, S–Si 1.6 per nm² at 2.15–2.16 Å", "structure": {"cell_A": [[6.639, 0.0, 0.0], [0.0, 18.779, 0.0], [0.0, 0.0, 53.76]], "symbols": "N C N Si Si C C N N N N N N C C N N Si Si C C N N N N N N C C N N Si Si C C N N N N N N C C N N Si Si C C N N N N N C N N C N Si Si C C N N N N N N C C N N Si Si C C N N N N N N C C N N Si Si C C N N N N N N C C N N Si Si C C N N N N N C N S S Cu Ge S Cu Cu S Ge Cu S S S S Cu Ge S Cu Cu S Ge Cu S S S S Cu Ge S Cu Cu S Ge Cu S S S S Cu Ge S Cu Cu S Ge Cu S S S S Cu Ge S Cu Cu S Ge Cu S S S S Cu Ge S Cu Cu S Ge Cu S S S S Cu Ge S Cu Cu S Ge Cu S S S S Cu Ge S Cu Cu S Ge Cu S S S S Cu Ge S Cu Cu S Ge Cu S S S S Cu Ge S Cu Cu S Ge Cu S S S S Cu Ge S Cu Cu S Ge Cu S S S S Cu Ge S Cu Cu S Ge Cu S S", "substrate_atoms": 112, "positions_from_the_learned_potential_A": [[1.83, 4.97, 6.9], [1.46, 5.06, 8.01], [1.13, 5.14, 9.24], [6.59, 5.15, 10.34], [3.69, 0.44, 10.87], [4.73, 7.36, 10.47], [5.07, 2.67, 10.24], [3.88, 8.24, 10.72], [5.46, 6.46, 10.26], [4.66, 1.5, 10.12], [5.55, 3.74, 10.31], [2.43, 1.0, 11.77], [0.52, 5.23, 11.93], [1.7, 0.45, 12.6], [1.46, 4.98, 12.66], [0.97, 0.0, 13.4], [2.35, 4.69, 13.4], [0.0, 0.0, 14.77], [3.32, 4.69, 14.77], [4.98, 2.35, 14.77], [4.98, 7.04, 14.77], [4.29, 3.33, 14.77], [5.67, 1.37, 14.77], [4.29, 6.06, 14.77], [5.67, 8.02, 14.77], [2.35, 4.69, 16.14], [0.97, 0.0, 16.14], [1.66, 4.69, 17.12], [1.66, 0.0, 17.12], [0.97, 4.69, 18.1], [2.35, 0.0, 18.1], [0.0, 4.69, 19.47], [3.32, 0.0, 19.47], [4.98, 7.04, 19.47], [4.98, 2.35, 19.47], [4.29, 8.02, 19.47], [5.67, 6.06, 19.47], [4.29, 1.37, 19.47], [5.67, 3.33, 19.47], [2.28, 18.71, 20.81], [0.99, 4.68, 20.84], [1.09, 0.07, 20.94], [1.41, 5.06, 21.91], [6.53, 0.2, 21.09], [1.82, 5.44, 22.99], [5.85, 0.41, 22.64], [3.14, 5.2, 24.03], [4.36, 2.72, 23.26], [4.62, 7.57, 23.65], [3.87, 3.71, 23.76], [4.82, 1.74, 22.73], [4.26, 6.44, 23.84], [4.99, 8.71, 23.44], [0.59, 0.64, 23.62], [0.52, 1.19, 24.7], [2.28, 8.31, 25.33], [1.83, 14.36, 6.9], [1.46, 14.45, 8.01], [1.13, 14.53, 9.24], [6.59, 14.54, 10.34], [3.69, 9.83, 10.87], [4.73, 16.75, 10.47], [5.07, 12.06, 10.24], [3.88, 17.63, 10.72], [5.46, 15.85, 10.26], [4.66, 10.89, 10.12], [5.55, 13.13, 10.31], [2.43, 10.39, 11.77], [0.52, 14.62, 11.93], [1.7, 9.84, 12.6], [1.46, 14.37, 12.66], [0.97, 9.39, 13.4], [2.35, 14.08, 13.4], [0.0, 9.39, 14.77], [3.32, 14.08, 14.77], [4.98, 11.74, 14.77], [4.98, 16.43, 14.77], [4.29, 12.72, 14.77], [5.67, 10.76, 14.77], [4.29, 15.45, 14.77], [5.67, 17.41, 14.77], [2.35, 14.08, 16.14], [0.97, 9.39, 16.14], [1.66, 14.08, 17.12], [1.66, 9.39, 17.12], [0.97, 14.08, 18.1], [2.35, 9.39, 18.1], [0.0, 14.08, 19.47], [3.32, 9.39, 19.47], [4.98, 16.43, 19.47], [4.98, 11.74, 19.47], [4.29, 17.41, 19.47], [5.67, 15.45, 19.47], [4.29, 10.76, 19.47], [5.67, 12.72, 19.47], [2.29, 9.42, 20.83], [1.01, 14.08, 20.85], [1.2, 9.71, 21.25], [1.56, 14.04, 21.91], [0.08, 10.0, 21.65], [2.13, 13.92, 22.99], [6.11, 9.93, 23.22], [3.07, 14.5, 24.27], [4.84, 12.39, 24.02], [4.31, 16.93, 23.52], [4.4, 13.36, 24.69], [5.28, 11.44, 23.47], [3.61, 16.07, 24.01], [4.99, 17.78, 23.03], [0.75, 9.93, 24.34], [1.47, 9.09, 24.84], [0.46, 1.72, 25.79], [5.02, 13.97, 46.86], [2.87, 16.99, 46.82], [0.26, 12.88, 46.2], [4.75, 16.03, 46.25], [6.2, 17.09, 44.98], [3.97, 13.14, 44.96], [1.72, 16.25, 44.94], [1.78, 13.93, 44.89], [0.59, 13.24, 43.14], [5.09, 16.22, 43.13], [5.09, 13.9, 43.09], [2.89, 17.1, 43.11], [1.79, 13.96, 41.28], [6.19, 17.03, 41.27], [3.98, 13.08, 41.27], [1.7, 16.36, 41.24], [2.87, 17.05, 39.49], [0.61, 13.1, 39.47], [5.04, 16.23, 39.46], [5.08, 13.92, 39.45], [3.91, 13.24, 37.69], [1.77, 16.22, 37.65], [1.77, 13.9, 37.66], [6.22, 17.1, 37.66], [5.11, 13.96, 35.83], [2.87, 17.03, 35.82], [0.66, 13.08, 35.82], [5.02, 16.36, 35.8], [6.19, 17.05, 34.04], [3.93, 13.1, 34.02], [1.72, 16.23, 34.01], [1.76, 13.92, 34.0], [0.59, 13.24, 32.24], [5.09, 16.22, 32.2], [5.09, 13.9, 32.21], [2.9, 17.1, 32.21], [1.79, 13.95, 30.34], [6.18, 16.96, 30.35], [4.15, 13.12, 30.24], [1.71, 16.37, 30.3], [2.94, 17.07, 28.59], [0.26, 12.94, 28.99], [5.18, 16.38, 28.38], [5.07, 14.04, 28.32], [3.93, 12.98, 26.74], [1.41, 16.41, 27.11], [2.09, 14.29, 26.17], [6.12, 17.3, 26.52], [2.81, 7.71, 46.86], [0.66, 10.73, 46.82], [4.68, 6.62, 46.2], [2.53, 9.77, 46.25], [3.99, 10.83, 44.98], [1.76, 6.88, 44.96], [6.15, 9.99, 44.94], [6.2, 7.67, 44.89], [5.02, 6.98, 43.14], [2.87, 9.96, 43.13], [2.88, 7.64, 43.09], [0.68, 10.84, 43.11], [6.22, 7.7, 41.28], [3.98, 10.77, 41.27], [1.76, 6.83, 41.27], [6.12, 10.1, 41.24], [0.66, 10.79, 39.49], [5.04, 6.84, 39.47], [2.82, 9.97, 39.46], [2.87, 7.66, 39.45], [1.69, 6.98, 37.69], [6.19, 9.96, 37.65], [6.19, 7.64, 37.66], [4.01, 10.84, 37.66], [2.9, 7.7, 35.83], [0.66, 10.77, 35.82], [5.08, 6.83, 35.82], [2.8, 10.1, 35.8], [3.98, 10.79, 34.04], [1.72, 6.84, 34.02], [6.14, 9.97, 34.01], [6.19, 7.66, 34.0], [5.01, 6.98, 32.24], [2.87, 9.96, 32.2], [2.87, 7.64, 32.21], [0.69, 10.84, 32.21], [6.21, 7.71, 30.39], [4.0, 10.81, 30.4], [1.76, 6.91, 30.35], [6.11, 10.1, 30.35], [0.63, 10.76, 28.58], [5.04, 6.9, 28.56], [2.86, 10.0, 28.58], [2.87, 7.71, 28.53], [1.72, 7.17, 26.7], [5.77, 9.68, 27.2], [6.16, 7.52, 26.69], [3.88, 10.8, 26.67], [0.6, 1.45, 46.86], [5.09, 4.47, 46.82], [2.47, 0.36, 46.2], [0.32, 3.51, 46.25], [1.77, 4.57, 44.98], [6.18, 0.62, 44.96], [3.93, 3.73, 44.94], [3.99, 1.41, 44.89], [2.81, 0.73, 43.14], [0.66, 3.7, 43.13], [0.67, 1.38, 43.09], [5.1, 4.58, 43.11], [4.0, 1.44, 41.28], [1.77, 4.51, 41.27], [6.19, 0.57, 41.27], [3.91, 3.85, 41.24], [5.08, 4.53, 39.49], [2.83, 0.58, 39.47], [0.61, 3.71, 39.46], [0.66, 1.4, 39.45], [6.12, 0.72, 37.69], [3.98, 3.7, 37.65], [3.98, 1.38, 37.66], [1.79, 4.58, 37.66], [0.68, 1.44, 35.83], [5.09, 4.51, 35.82], [2.87, 0.57, 35.82], [0.59, 3.85, 35.8], [1.76, 4.53, 34.04], [6.15, 0.58, 34.02], [3.93, 3.71, 34.01], [3.98, 1.4, 34.0], [2.8, 0.72, 32.24], [0.66, 3.7, 32.2], [0.66, 1.38, 32.21], [5.11, 4.58, 32.21], [3.98, 1.42, 30.4], [1.8, 4.59, 30.38], [6.09, 0.46, 30.5], [3.91, 3.83, 30.36], [5.11, 4.58, 28.64], [2.83, 0.61, 28.52], [0.37, 3.47, 29.1], [0.65, 1.3, 28.78], [6.08, 0.72, 27.02], [3.79, 3.59, 27.1], [3.98, 1.41, 26.74], [2.34, 5.03, 26.04]], "relaxed_positions_A": [[1.83, 4.97, 6.9], [1.46, 5.06, 8.01], [1.13, 5.14, 9.24], [6.59, 5.15, 10.34], [3.69, 0.44, 10.87], [4.73, 7.36, 10.47], [5.07, 2.67, 10.24], [3.88, 8.24, 10.72], [5.46, 6.46, 10.26], [4.66, 1.5, 10.12], [5.55, 3.74, 10.31], [2.43, 1.0, 11.77], [0.52, 5.23, 11.93], [1.7, 0.45, 12.6], [1.46, 4.98, 12.66], [0.97, 0.0, 13.4], [2.35, 4.69, 13.4], [0.0, 0.0, 14.77], [3.32, 4.69, 14.77], [4.98, 2.35, 14.77], [4.98, 7.04, 14.77], [4.29, 3.33, 14.77], [5.67, 1.37, 14.77], [4.29, 6.06, 14.77], [5.67, 8.02, 14.77], [2.35, 4.69, 16.14], [0.97, 0.0, 16.14], [1.66, 4.69, 17.12], [1.66, 0.0, 17.12], [0.97, 4.69, 18.1], [2.35, 0.0, 18.1], [0.0, 4.69, 19.47], [3.32, 0.0, 19.47], [4.98, 7.04, 19.47], [4.98, 2.35, 19.47], [4.29, 8.02, 19.47], [5.67, 6.06, 19.47], [4.29, 1.37, 19.47], [5.67, 3.33, 19.47], [2.26, 18.75, 20.77], [0.97, 4.7, 20.83], [1.06, 0.02, 20.93], [1.43, 5.06, 21.88], [6.49, 0.05, 21.09], [1.88, 5.43, 22.94], [5.78, 0.28, 22.63], [3.16, 5.14, 24.03], [4.37, 2.67, 23.21], [4.68, 7.49, 23.67], [3.87, 3.65, 23.7], [4.85, 1.7, 22.68], [4.33, 6.35, 23.83], [5.05, 8.62, 23.48], [0.52, 0.38, 23.63], [0.52, 1.04, 24.66], [2.3, 8.25, 25.24], [1.83, 14.36, 6.9], [1.46, 14.45, 8.01], [1.13, 14.53, 9.24], [6.59, 14.54, 10.34], [3.69, 9.83, 10.87], [4.73, 16.75, 10.47], [5.07, 12.06, 10.24], [3.88, 17.63, 10.72], [5.46, 15.85, 10.26], [4.66, 10.89, 10.12], [5.55, 13.13, 10.31], [2.43, 10.39, 11.77], [0.52, 14.62, 11.93], [1.7, 9.84, 12.6], [1.46, 14.37, 12.66], [0.97, 9.39, 13.4], [2.35, 14.08, 13.4], [0.0, 9.39, 14.77], [3.32, 14.08, 14.77], [4.98, 11.74, 14.77], [4.98, 16.43, 14.77], [4.29, 12.72, 14.77], [5.67, 10.76, 14.77], [4.29, 15.45, 14.77], [5.67, 17.41, 14.77], [2.35, 14.08, 16.14], [0.97, 9.39, 16.14], [1.66, 14.08, 17.12], [1.66, 9.39, 17.12], [0.97, 14.08, 18.1], [2.35, 9.39, 18.1], [0.0, 14.08, 19.47], [3.32, 9.39, 19.47], [4.98, 16.43, 19.47], [4.98, 11.74, 19.47], [4.29, 17.41, 19.47], [5.67, 15.45, 19.47], [4.29, 10.76, 19.47], [5.67, 12.72, 19.47], [2.32, 9.36, 20.82], [0.98, 14.08, 20.84], [1.23, 9.61, 21.27], [1.39, 14.11, 21.97], [0.14, 9.84, 21.72], [1.81, 14.11, 23.11], [6.1, 9.92, 23.29], [2.96, 14.48, 24.3], [4.75, 12.39, 23.78], [4.15, 16.9, 23.55], [4.29, 13.44, 24.16], [5.24, 11.37, 23.38], [3.46, 16.08, 24.11], [4.79, 17.74, 22.98], [0.74, 9.93, 24.42], [1.51, 9.07, 24.81], [0.51, 1.68, 25.69], [5.07, 14.01, 46.84], [2.92, 17.02, 46.8], [0.3, 12.91, 46.18], [4.79, 16.07, 46.23], [6.24, 17.12, 44.96], [4.01, 13.17, 44.94], [1.76, 16.29, 44.92], [1.82, 13.97, 44.87], [0.64, 13.28, 43.12], [5.13, 16.25, 43.11], [5.14, 13.94, 43.08], [2.93, 17.14, 43.09], [1.83, 14.0, 41.26], [6.24, 17.07, 41.25], [4.02, 13.12, 41.26], [1.74, 16.4, 41.23], [2.91, 17.09, 39.47], [0.66, 13.13, 39.45], [5.08, 16.26, 39.44], [5.13, 13.96, 39.43], [3.95, 13.27, 37.67], [1.81, 16.25, 37.63], [1.81, 13.94, 37.64], [6.26, 17.13, 37.64], [5.15, 14.0, 35.81], [2.92, 17.07, 35.8], [0.7, 13.12, 35.81], [5.06, 16.4, 35.78], [6.23, 17.09, 34.02], [3.98, 13.13, 34.0], [1.76, 16.26, 33.99], [1.81, 13.96, 33.98], [0.63, 13.27, 32.22], [5.13, 16.25, 32.18], [5.13, 13.94, 32.19], [2.94, 17.13, 32.19], [1.84, 14.02, 30.33], [6.24, 17.05, 30.36], [4.13, 13.16, 30.13], [1.76, 16.46, 30.29], [2.95, 17.12, 28.53], [0.37, 12.99, 28.92], [5.19, 16.5, 28.38], [5.24, 14.18, 28.36], [3.68, 12.84, 27.45], [1.48, 16.32, 27.02], [2.08, 14.22, 26.25], [6.19, 17.32, 26.53], [2.85, 7.75, 46.84], [0.7, 10.76, 46.8], [4.73, 6.66, 46.18], [2.58, 9.81, 46.23], [4.03, 10.86, 44.96], [1.8, 6.91, 44.94], [6.19, 10.03, 44.92], [6.25, 7.71, 44.87], [5.06, 7.02, 43.12], [2.92, 9.99, 43.11], [2.92, 7.68, 43.08], [0.72, 10.88, 43.09], [6.26, 7.74, 41.26], [4.02, 10.81, 41.25], [1.81, 6.86, 41.26], [6.17, 10.14, 41.23], [0.7, 10.83, 39.47], [5.08, 6.87, 39.45], [2.87, 10.0, 39.44], [2.91, 7.7, 39.43], [1.74, 7.01, 37.67], [6.24, 9.99, 37.63], [6.24, 7.68, 37.64], [4.05, 10.87, 37.64], [2.94, 7.74, 35.81], [0.7, 10.81, 35.8], [5.13, 6.86, 35.81], [2.85, 10.14, 35.78], [4.02, 10.83, 34.02], [1.76, 6.87, 34.0], [6.19, 10.0, 33.99], [6.23, 7.7, 33.98], [5.06, 7.01, 32.22], [2.92, 9.99, 32.18], [2.92, 7.68, 32.19], [0.73, 10.87, 32.19], [6.25, 7.75, 30.36], [4.04, 10.84, 30.37], [1.79, 6.95, 30.32], [6.17, 10.13, 30.35], [0.7, 10.79, 28.56], [5.08, 6.92, 28.55], [2.94, 10.06, 28.44], [2.91, 7.74, 28.49], [1.76, 7.18, 26.67], [5.86, 9.71, 27.17], [6.2, 7.52, 26.69], [4.02, 10.85, 26.58], [0.64, 1.49, 46.84], [5.13, 4.5, 46.8], [2.51, 0.4, 46.18], [0.36, 3.55, 46.23], [1.82, 4.6, 44.96], [6.23, 0.65, 44.94], [3.97, 3.77, 44.92], [4.03, 1.45, 44.87], [2.85, 0.76, 43.12], [0.7, 3.73, 43.11], [0.71, 1.42, 43.08], [5.15, 4.62, 43.09], [4.05, 1.48, 41.26], [1.81, 4.55, 41.25], [6.23, 0.6, 41.26], [3.95, 3.88, 41.23], [5.12, 4.57, 39.47], [2.87, 0.61, 39.45], [0.65, 3.75, 39.44], [0.7, 1.44, 39.43], [6.16, 0.75, 37.67], [4.02, 3.73, 37.63], [4.02, 1.42, 37.64], [1.84, 4.61, 37.64], [0.73, 1.48, 35.81], [5.13, 4.55, 35.8], [2.91, 0.6, 35.81], [0.63, 3.88, 35.78], [1.8, 4.57, 34.02], [6.19, 0.61, 34.0], [3.97, 3.75, 33.99], [4.02, 1.44, 33.98], [2.84, 0.75, 32.22], [0.7, 3.73, 32.18], [0.7, 1.42, 32.19], [5.15, 4.61, 32.19], [4.02, 1.45, 30.37], [1.83, 4.63, 30.36], [6.13, 0.55, 30.45], [3.94, 3.87, 30.34], [5.14, 4.61, 28.62], [2.9, 0.65, 28.47], [0.4, 3.53, 29.08], [0.73, 1.38, 28.73], [6.15, 0.75, 27.0], [3.88, 3.61, 27.06], [4.05, 1.43, 26.67], [2.36, 4.99, 26.02]], "largest_force_eV_per_A": 0.213}, "notes_on_the_results": {"warnings": ["The slab of SiC₂N₄ carries a field, by which its levels are put 0.77 eV higher at the interface than in its middle. The values are less sure for that.", "Alone, the slab of SiC₂N₄ has states deep in its gap, as a face that isn't fully reconstructed does. Its bare levels, the dipole and the work may therefore be far from a real surface's, and so may the line-up where the crystals hardly bond.", "The joined cell has rearranged, moving an atom of N in SiC₂N₄ by 3.1 Å, and another search could end elsewhere.", "Alone, the slab of SiC₂N₄ has rearranged, moving an atom of N by 3.1 Å. Its bare levels are that slab's, and the work is measured against it."]}, "run_times": ["structure search with the learned potential PET-MAD and D3 (256 atoms): 1,424 s on 16 vCPUs (AMD EPYC).", "r²SCAN+rVV10 potentials and edges of a bulk crystal in our DFT code, 2 runs (12 to 14 atoms): 5 to 20 s each on 16 vCPUs (AMD EPYC).", "HSE06 band edges of a bulk crystal in our DFT code, 2 runs (12 to 14 atoms): 7 to 51 s each on 16 vCPUs (AMD EPYC).", "r²SCAN+rVV10 relaxation of a slab in our DFT code (256 atoms): 3,537 s on 60 vCPUs (Intel Xeon).", "r²SCAN+rVV10 single point of a slab in our DFT code (256 atoms): 269 s on 60 vCPUs (Intel Xeon).", "r²SCAN+rVV10 relaxation of a slab in our DFT code, 3 runs (112 to 144 atoms): 179 to 605 s each on 16 vCPUs (AMD EPYC).", "r²SCAN+rVV10 single point of a slab in our DFT code, 2 runs (112 to 144 atoms): 92 to 195 s each on 16 vCPUs (AMD EPYC)."]}